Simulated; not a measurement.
{"formula": "RaThP2", "space_group": "R-3m", "property": "band gap", "method": {"name": "HSE06, without phonons or spin–orbit coupling, but for the values that name the coupling", "program": "dft", "known_error": "In our tests on 27 semiconductors to which it gave under 1 eV, HSE06 missed the measured gap by 0.2 eV on average."}, "notes": ["The change that spin–orbit coupling makes to the gap is from HSE06 made self-consistent with it.", "In our tests on 16 gaps under 4 eV, HSE06 with the coupling was 0.2 eV narrower than measured on average, and it can be 1 eV narrower in an ionic crystal.", "Coordinates of k are in the reciprocal axes of the conventional cell.", "The remaining notes are on the crystal's structure and ground state.", "Nearly all the compounds of Ra from which the hull is built are copies of like elements' compounds, so a missing competing phase is likelier than usual."], "structure": {"cell": {"a": 4.353, "c": 22.623}, "sites": [["Ra", "3a", 0, 0, 0], ["Th", "3b", 0, 0, 0.5], ["P", "6c", 0, 0, 0.2345]], "relaxed_in": "r²SCAN+rVV10", "starting_structure": "a guess, made by putting other elements into another crystal's structure, with its cell estimated from like compounds, by learned potentials and a fit to DFT's volumes"}, "values": {"band_gap_eV": 0.84, "gap_type": "indirect", "valence_top_at": "Γ", "conduction_bottom_at": "zone-boundary point k = (0, 0.5, 1)", "least_direct_gap_eV": 1.0, "least_direct_gap_at": "zone-boundary point k = (0, 0.5, 1)", "band_gap_with_spin_orbit_eV": 0.75, "least_direct_gap_with_spin_orbit_eV": 0.79}, "ground_state": {"method": "r²SCAN+rVV10", "program": "dft", "energy_above_hull_meV_per_atom": 0, "band_gap_eV": 0.63, "band_gap_with_spin_orbit_eV": 0.54, "magnetic_order": "none"}, "run_times": {"this_property": ["HSE06 single point with band energies (4 atoms, 108 k-points, bands at 3 k-points): 15 s on 16 vCPUs (Intel Xeon).", "HSE06 single point (4 atoms, 32 k-points): 4 s on 16 vCPUs (Intel Xeon).", "HSE06+SOC single point (4 atoms, 32 k-points): 65 s on 16 vCPUs (Intel Xeon).", "Together these used 22 vCPU-minutes."]}}